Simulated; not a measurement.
{"material": "Pnma Ni₂Si(101) on R-3m Bi₂Te₂S(0001)", "family": "metals on semiconductors and insulators", "design": {"substrate": "Bi2Te2S", "film": "Ni2Si", "fit": 1}, "method": "One abrupt interface between two stoichiometric slabs in vacuum, at 0 K, with the film strained to the substrate. Indices are on the axes of each space group's standard setting. Each crystal was relaxed beforehand in r²SCAN+rVV10 in VASP. The learned potential PET-MAD ranked its faces and endings, and with D3 chose the arrangement, and but for magnetic metals and some other magnets set the film's thinning and inner displacements and each slab's far face, which DFT holds as they are. r²SCAN+rVV10 in our DFT code (PAW, 480 eV, dipole correction) relaxed up to 6 Å on each side of the interface, and the same atoms of each slab alone, for up to three pairs of endings. The values are those of the pair with the highest work of separation less the cost of its two cuts, which is the potential's less what the bare slabs gain in DFT. Band edges are those of the unstrained bulk crystals in HSE06, plus any spin–orbit shift, lined up by the atoms' potentials in each slab's middle, and followed to the interface along any field there. The spin–orbit shifts of Bi₂Te₂S are HSE06's own, on that build. They're how far the whole zone's edges move, against the mean potential, when the coupling is turned on.", "check_against_measurements": {"summary": "The barriers were compared with published measurements on 249 pairs, whatever face was measured and with a pair's two barriers related by its measured gap, and were 0.45 eV off for electrons and 0.53 for holes (root mean square), with the largest misses on wide gaps. Their differences between two substrates under one metal beat predicting none, though for electrons only narrowly without the gaps of over 5 eV, but those between two metals on one substrate didn't: they were 0.44 eV off against 0.38, though 70% of those measured at 0.2 eV or more had the right sign. The works were compared with those of 62 pairs, mostly from liquid drops on ceramics or glass and then raised by 28% (the median by which the solid metals' calculated surface energies exceed their liquids' measured surface tensions), and were 0.76 J/m² too high on average, most of all on nitrides, SiC and diamond, and their differences were worse than predicting none (1.04 against 0.54 J/m²). The dipole is unchecked. Where two metals' barriers were calculated to differ by 0.65 eV or more, the measured difference was typically a third of that, so a ranking of metals is the calculation's, and may not hold in real contacts. The 25 electron barriers that were calculated at 0.6 eV or less, with 1.5 eV or more for holes, were 0.5 eV too low on average. About a fifth of the library was added after this comparison: most of its magnets, ordered alloys and semimetals, every crystal of over 24 atoms, and those with Pr, Nd or a noble gas. Eleven electron barriers with those metals, seven of them Cr's, were then 0.77 eV off, or 0.43 without Cr on BN, which was 2.2 eV too low. Three more were stopped unfinished.", "properties": {"electron barrier": {"bar": "missed, with an error in a change of substrate of 0.63 eV, against a bar of 0.40 and 1.31 for predicting no change", "least_change_taken_as_resolved": "0.65 eV"}, "hole barrier": {"bar": "missed, with an error in a change of substrate of 0.80 eV, against a bar of 0.40 and 1.71 for predicting no change", "least_change_taken_as_resolved": "0.8 eV"}}, "failed": {"a barrier's change between two metals on one substrate": "an error of 0.44 eV, against a bar of 0.40 and 0.38 for predicting no change", "work of separation": "an error in a change of 1.04 J/m², against a bar of 0.45 and 0.54 for predicting no change"}}, "known_limit": "Against measurements of liquid metals on crystals with a gap, this method's works of separation did worse than predicting no change. They are those of ideal, clean faces, and can be many times the measured ones, above all on diamond, SiC and nitrides. Our DFT code often warns that a k-mesh, which is shifted off Γ, lacks the crystal's symmetry. For 107 bulk crystals with that warning, the HSE06 gaps were within 0.1 eV of VASP's. Its effect on the slabs is untested.", "warnings": ["Nothing tests how far the two crystals would react in time, or whether this interface could be grown. Other faces, endings or oxygen contents can give very different values."], "caution": "Some of these results are doubtful; see the notes after them.", "substrate": {"formula": "Bi2Te2S", "space_group": "R-3m", "lattice_lengths_A": [4.259, 4.259, 30.581], "face": "(0001)", "cells_in_the_ending": 1, "outer_planes_before_relaxing": "Te, Bi at 1.8 Å", "on_the_relaxed_bare_face": "each element's outermost atom lies at a depth of 0.0 Å for Te, 1.8 Å for Bi and 3.5 Å for S", "hse06_gap_eV": 0.14, "r2scan_rvv10_gap_without_spin_orbit_coupling_eV": 0.61, "spin_orbit_coupling_included": true, "bare_ionisation_energy_eV": 5.33, "bare_electron_affinity_eV": 5.19}, "film": {"formula": "Ni2Si", "space_group": "Pnma", "lattice_lengths_A": [4.913, 3.698, 6.996], "face": "(101)", "cells_in_the_ending": 1, "outer_planes_before_relaxing": "NiSi, Ni₂ at 0.5 Å, NiSi at 1.0 Å, NiSi at 2.1 Å", "on_the_relaxed_bare_face": "each element's outermost atom lies at a depth of 0.0 Å for Ni and 0.2 Å for Si", "note": "The lattice lengths are the unstrained crystal's, and the bare levels the strained film's.", "bare_work_function_eV": 4.98}, "fit": "2 cells of Ni₂Si(101) on 4 of Bi₂Te₂S(0001), with [010] along [10-10], in 62.8 Å² and 132 atoms; the film is strained by −0.2% and −0.4% in the plane and +0.4% along its normal", "values": {"electron_barrier_eV": null, "hole_barrier_eV": null, "work_of_separation_J_per_m2": 0.97, "shortest_distance_across_A": 2.42, "interface_dipole_eV": null}, "standard_errors": {"electron_barrier_eV": null, "hole_barrier_eV": null, "interface_dipole_eV": null}, "definitions": {"electron_barrier_eV": "The substrate's conduction edge less the Fermi level.", "hole_barrier_eV": "The Fermi level less the substrate's valence edge.", "work_of_separation_J_per_m2": "The energy to part the interface into two relaxed slabs, with the film still strained.", "shortest_distance_across_A": "The shortest distance between an atom of the substrate and one of the film.", "interface_dipole_eV": "How far joining raises the film's levels against the substrate's, from where a common vacuum level puts them.", "standard_errors": "Rough allowances for tied endings, a field in a slab, charge in r²SCAN's bands or a semimetal's gap on the k-mesh. They aren't statistical, and leave out the method's own error."}, "search": ["the learned potential PET-MAD, with D3's dispersion, relaxed 48 placings of 3 pairs of endings, and has a work of separation of 1.19 J/m² for this one", "Bi₂Te₂S ends, before relaxing and in one cell of its face, in Te, Bi at 1.8 Å", "Ni₂Si ends, before relaxing and in one cell of its face, in NiSi, Ni₂ at 0.5 Å, NiSi at 1.0 Å, NiSi at 2.1 Å"], "other_endings": null, "bonding": "shortest distance across 2.42 Å (Ni–Te, the film's atom first); contacts within 1.17 times their covalent radii and 0.7 Å of both atoms' shortest: Ni–Te 12.7 per nm² at 2.42–2.84 Å", "structure": {"cell_A": [[0.0, 7.377, 0.0], [-8.518, 0.0, 0.0], [0.0, 0.0, 53.76]], "symbols": "Te Bi S Bi Te Te Bi S Bi Te Te Bi S Bi Te Te Bi S Bi Te Te Bi S Bi Te Te Bi S Bi Te Te Bi S Bi Te Te Bi S Bi Te Te Bi S Bi Te Te Bi S Bi Te Te Bi S Bi Te Te Bi S Bi Te Ni Si Ni Ni Ni Si Si Ni Ni Ni Si Ni Ni Si Ni Ni Ni Si Si Ni Ni Ni Si Ni Ni Si Ni Ni Ni Si Si Ni Ni Ni Si Ni Ni Si Ni Ni Ni Si Si Ni Ni Ni Si Ni Ni Si Ni Ni Ni Si Si Ni Ni Ni Si Ni Ni Si Ni Ni Ni Si Si Ni Ni Ni Si Ni", "substrate_atoms": 60, "positions_from_the_learned_potential_A": [[-2.12, 3.69, 6.73], [-2.12, 1.24, 8.5], [-4.25, 2.46, 10.24], [-2.13, 3.69, 11.97], [-2.13, 1.23, 13.74], [-4.26, 2.46, 16.92], [-4.26, 0.0, 18.7], [-2.13, 1.23, 20.43], [-4.26, 2.46, 22.16], [-4.26, 0.0, 23.94], [-2.13, 1.23, 27.12], [-4.26, 2.46, 28.89], [-4.31, 0.08, 30.78], [-2.03, 1.29, 32.34], [-4.11, 2.43, 34.22], [-4.25, 0.0, 6.73], [-4.25, 4.92, 8.5], [-6.38, 6.15, 10.24], [-4.26, 7.38, 11.97], [-4.26, 4.92, 13.74], [-6.39, 6.15, 16.92], [-6.39, 3.69, 18.7], [-4.26, 4.92, 20.43], [-6.39, 6.15, 22.16], [-6.39, 3.69, 23.94], [-4.26, 4.92, 27.12], [-6.39, 6.15, 28.89], [-6.37, 3.66, 30.59], [-4.28, 4.85, 32.33], [-6.51, 6.13, 34.07], [-6.38, 3.69, 6.73], [-6.38, 1.24, 8.5], [-8.51, 2.46, 10.24], [-6.39, 3.69, 11.97], [-6.39, 1.23, 13.74], [-0.0, 2.46, 16.92], [-8.52, 0.0, 18.7], [-6.39, 1.23, 20.43], [-0.0, 2.46, 22.16], [-8.52, 0.0, 23.94], [-6.39, 1.23, 27.12], [-8.52, 2.46, 28.89], [-8.45, 7.34, 30.67], [-6.39, 1.23, 32.34], [-0.01, 2.47, 34.57], [-8.51, 0.0, 6.73], [-8.51, 4.92, 8.5], [-2.12, 6.15, 10.24], [-0.0, 7.38, 11.97], [-8.52, 4.92, 13.74], [-2.13, 6.15, 16.92], [-2.13, 3.69, 18.7], [-0.0, 4.92, 20.43], [-2.13, 6.15, 22.16], [-2.13, 3.69, 23.94], [-0.0, 4.92, 27.12], [-2.13, 6.15, 28.89], [-2.23, 3.72, 30.59], [-8.52, 4.8, 32.31], [-2.1, 6.16, 33.97], [-4.15, 4.3, 47.03], [-0.33, 6.14, 46.82], [-7.6, 4.3, 46.65], [-5.74, 6.14, 46.71], [-1.62, 4.3, 46.41], [-3.16, 6.14, 46.3], [-5.72, 4.3, 45.38], [-7.4, 6.14, 44.92], [-3.4, 4.3, 44.67], [-1.54, 6.14, 44.62], [-0.19, 4.3, 44.49], [-5.05, 6.14, 44.12], [-6.73, 4.3, 43.27], [-3.11, 6.14, 42.95], [-1.76, 4.29, 42.77], [-8.39, 6.14, 42.7], [-4.37, 4.3, 42.35], [-6.07, 6.15, 42.08], [-8.47, 4.3, 41.33], [-1.69, 6.14, 41.04], [-6.18, 4.3, 40.69], [-4.28, 6.14, 40.63], [-2.93, 4.29, 40.47], [-7.86, 6.14, 40.13], [-1.0, 4.3, 39.27], [-5.85, 6.14, 38.94], [-4.5, 4.27, 38.78], [-2.62, 6.14, 38.75], [-7.19, 4.32, 38.47], [-0.29, 6.14, 37.98], [-2.75, 4.29, 37.25], [-4.41, 6.13, 37.07], [-0.32, 4.25, 36.65], [-6.95, 6.14, 36.59], [-5.71, 4.29, 36.75], [-1.94, 6.14, 36.37], [-4.15, 0.61, 47.03], [-0.33, 2.45, 46.82], [-7.6, 0.61, 46.65], [-5.74, 2.45, 46.71], [-1.62, 0.61, 46.41], [-3.16, 2.45, 46.3], [-5.72, 0.61, 45.38], [-7.4, 2.45, 44.92], [-3.4, 0.61, 44.67], [-1.54, 2.45, 44.62], [-0.19, 0.61, 44.49], [-5.05, 2.45, 44.12], [-6.73, 0.61, 43.27], [-3.11, 2.45, 42.95], [-1.76, 0.6, 42.77], [-8.39, 2.45, 42.7], [-4.37, 0.61, 42.35], [-6.07, 2.46, 42.08], [-8.47, 0.61, 41.33], [-1.69, 2.45, 41.02], [-6.18, 0.61, 40.69], [-4.3, 2.45, 40.62], [-2.93, 0.61, 40.48], [-7.84, 2.45, 40.13], [-1.0, 0.6, 39.27], [-5.87, 2.45, 38.89], [-4.5, 0.63, 38.78], [-2.65, 2.45, 38.71], [-7.19, 0.58, 38.47], [-0.37, 2.45, 38.05], [-2.74, 0.61, 37.26], [-4.4, 2.45, 36.84], [-0.32, 0.64, 36.64], [-6.98, 2.45, 36.71], [-5.7, 0.6, 36.75], [-1.98, 2.45, 36.22]], "relaxed_positions_A": [[-2.12, 3.69, 6.73], [-2.12, 1.24, 8.5], [-4.25, 2.46, 10.24], [-2.13, 3.69, 11.97], [-2.13, 1.23, 13.74], [-4.26, 2.46, 16.92], [-4.26, 0.0, 18.7], [-2.13, 1.23, 20.43], [-4.26, 2.46, 22.16], [-4.26, 0.0, 23.94], [-2.13, 1.23, 27.12], [-4.26, 2.46, 28.89], [-4.33, 0.06, 30.75], [-1.98, 1.34, 32.35], [-4.04, 2.42, 34.24], [-4.25, 0.0, 6.73], [-4.25, 4.92, 8.5], [-6.38, 6.15, 10.24], [-4.26, 7.38, 11.97], [-4.26, 4.92, 13.74], [-6.39, 6.15, 16.92], [-6.39, 3.69, 18.7], [-4.26, 4.92, 20.43], [-6.39, 6.15, 22.16], [-6.39, 3.69, 23.94], [-4.26, 4.92, 27.12], [-6.39, 6.15, 28.89], [-6.34, 3.65, 30.59], [-4.26, 4.83, 32.34], [-6.54, 6.1, 34.07], [-6.38, 3.69, 6.73], [-6.38, 1.24, 8.5], [-8.51, 2.46, 10.24], [-6.39, 3.69, 11.97], [-6.39, 1.23, 13.74], [0.0, 2.46, 16.92], [-8.52, 0.0, 18.7], [-6.39, 1.23, 20.43], [0.0, 2.46, 22.16], [-8.52, 0.0, 23.94], [-6.39, 1.23, 27.12], [-8.52, 2.46, 28.89], [-8.4, 7.34, 30.65], [-6.35, 1.22, 32.36], [-0.01, 2.46, 34.6], [-8.51, 0.0, 6.73], [-8.51, 4.92, 8.5], [-2.12, 6.15, 10.24], [0.0, 7.38, 11.97], [-8.52, 4.92, 13.74], [-2.13, 6.15, 16.92], [-2.13, 3.69, 18.7], [0.0, 4.92, 20.43], [-2.13, 6.15, 22.16], [-2.13, 3.69, 23.94], [0.0, 4.92, 27.12], [-2.13, 6.15, 28.89], [-2.26, 3.74, 30.56], [-8.54, 4.78, 32.33], [-2.09, 6.18, 33.96], [-4.11, 4.3, 47.11], [-0.29, 6.14, 46.9], [-7.56, 4.3, 46.73], [-5.7, 6.14, 46.79], [-1.58, 4.3, 46.48], [-3.12, 6.14, 46.37], [-5.68, 4.3, 45.45], [-7.36, 6.14, 45.0], [-3.36, 4.3, 44.74], [-1.5, 6.14, 44.7], [-0.16, 4.3, 44.56], [-5.01, 6.14, 44.2], [-6.69, 4.3, 43.34], [-3.07, 6.14, 43.03], [-1.72, 4.29, 42.85], [-8.35, 6.14, 42.77], [-4.33, 4.3, 42.43], [-6.03, 6.15, 42.16], [-8.49, 4.3, 41.37], [-1.71, 6.14, 41.1], [-6.2, 4.3, 40.76], [-4.27, 6.14, 40.69], [-2.93, 4.29, 40.46], [-7.87, 6.14, 40.16], [-0.97, 4.3, 39.3], [-5.85, 6.14, 39.03], [-4.52, 4.27, 38.81], [-2.6, 6.14, 38.76], [-7.15, 4.33, 38.46], [-0.29, 6.14, 38.01], [-2.78, 4.3, 37.26], [-4.45, 6.14, 37.12], [-0.34, 4.24, 36.67], [-6.98, 6.14, 36.59], [-5.7, 4.3, 36.7], [-1.95, 6.14, 36.38], [-4.11, 0.61, 47.11], [-0.29, 2.45, 46.9], [-7.56, 0.61, 46.73], [-5.7, 2.45, 46.79], [-1.58, 0.61, 46.48], [-3.12, 2.46, 46.37], [-5.68, 0.61, 45.45], [-7.36, 2.46, 45.0], [-3.36, 0.61, 44.74], [-1.5, 2.45, 44.7], [-0.16, 0.61, 44.56], [-5.01, 2.45, 44.2], [-6.69, 0.61, 43.34], [-3.07, 2.45, 43.03], [-1.72, 0.6, 42.85], [-8.35, 2.45, 42.77], [-4.33, 0.61, 42.43], [-6.03, 2.46, 42.16], [-8.49, 0.61, 41.37], [-1.71, 2.45, 41.09], [-6.2, 0.61, 40.76], [-4.29, 2.45, 40.67], [-2.93, 0.61, 40.46], [-7.85, 2.45, 40.17], [-0.97, 0.6, 39.31], [-5.87, 2.45, 38.99], [-4.52, 0.63, 38.82], [-2.62, 2.45, 38.72], [-7.15, 0.58, 38.47], [-0.35, 2.45, 38.07], [-2.79, 0.6, 37.26], [-4.43, 2.45, 36.94], [-0.34, 0.65, 36.67], [-6.97, 2.45, 36.74], [-5.7, 0.6, 36.71], [-2.02, 2.45, 36.22]], "largest_force_eV_per_A": 0.023}, "notes_on_the_results": {"warnings": ["Spin–orbit coupling may close or invert Bi₂Te₂S's gap, so its edges may be out by a few tenths of an eV.", "The Fermi level has reached r²SCAN's own conduction band, whose carriers hold it back, so the barriers are less sure. The edges are read just behind the relaxed atoms.", "The comparison with measurements had no search of the whole zone, and took every spin–orbit shift from r²SCAN, so it doesn't test how the edges of Bi₂Te₂S are found here."], "why_null": "Values of electron_barrier_eV, hole_barrier_eV, interface_dipole_eV and other_endings that aren't known to be sound are left out."}, "run_times": ["structure search with the learned potential PET-MAD and D3 (132 atoms): 274 s on 16 vCPUs (AMD EPYC).", "r²SCAN+rVV10 potentials and edges of a bulk crystal in our DFT code (5 atoms): 14 s on 16 vCPUs (AMD EPYC).", "HSE06 band edges of a bulk crystal in our DFT code (5 atoms): 16 s on 16 vCPUs (AMD EPYC).", "r²SCAN+rVV10 relaxation of a slab in our DFT code, 7 runs (60 to 132 atoms): 52 to 1,376 s each on 16 vCPUs (Intel Xeon).", "r²SCAN+rVV10 single point of a slab in our DFT code, 7 runs (60 to 132 atoms): 64 to 384 s each on 16 vCPUs (AMD EPYC, Intel Xeon).", "HSE06 band edges of Bi₂Te₂S, at listed points and over the zone, in our DFT code (5 atoms): 21 s on 16 vCPUs (Intel Xeon).", "HSE06 band edges of Bi₂Te₂S over the zone, without and with spin–orbit coupling, each started from r²SCAN, in our DFT code (5 atoms): 418 s on 16 vCPUs (Intel Xeon)."]}